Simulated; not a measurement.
{"reaction": "Hf(CH3O)(MeCp)2(CH3) + Si(NH2)4 → Hf(NHSi(NH2)3)(CH3O)(MeCp)2 + CH4", "site": "Si(NH2)4 stands for an amino group. The surface is silicon nitride.", "what": "Exchange. It breaks Hf–C and H–N, and makes Hf–N and H–C.", "abbreviations": {"MeCp": "methylcyclopentadienyl, C6H7"}, "about": "In area-selective deposition, unwanted growth often starts at a few sites or flaws of the surface that should stay bare. This is one first reaction at such a site, of a precursor, a fragment of one, an inhibitor, a co-reactant or a by-product. The second reactant is a small molecule that stands for one site of a surface, and its other groups only cap the bonds that would go on into the solid. It's free in the gas, so it lacks the solid's stiffness, crowding and neighbouring sites, and a cap that bends round and binds can set a value or a trend. Each molecule is taken as a monomer, though some dimerise, as many of Al's do. The entropies and rates are those of two free molecules, so they don't give a chance of sticking to a surface. The reaction was listed by rule, so the same pair may react faster in another way, and its molecules may never have been made. A complex may be held by a cap, and needn't be the lowest. Formulas show which atoms were joined at the start, and no multiple bonds.", "method": {"program": "PySCF 2.15.1, in Gaussian basis sets with density fitting. Elements beyond Kr have scalar-relativistic core potentials, and lighter ones no relativity.", "search": "The learned potential OrbMol-v2 searched each molecule's shapes, conformers and spins. It sought the path from random guesses with the bonds half made, and by drawing the free molecules together, and followed each saddle down on both sides. Isomers of one complex are taken to interconvert freely.", "structures": "The lowest few forms of each molecule and the lowest path's saddles were relaxed in ωB97X-D3(BJ), in def2-TZVP with def2-SVP on C and H. So were that path's intermediates, and the reactants' complex and the deepest one where the potential binds them by over 34 kJ/mol, in one whole spin. That functional also gave the harmonic vibrations (by finite differences), the dipoles, the Mayer bond orders and the Hirshfeld charges, whose free atoms are spherical, spin-restricted Hartree–Fock ones.", "energies": "Single points on those structures in def2-TZVPD, with no counterpoise correction. ωB97M-V is the main method, and each molecule has the spin that is lowest in it. Open shells are unrestricted, and so is a singlet saddle, pair's complex or molecule with a partly filled d shell, where ωB97X-D3(BJ) finds that lower. Those states were tested for stability only in that functional, from which the others start. The d⁰ molecules of Cr, Ru and Os were tested too, unless a doubt says otherwise, but are taken as open shells only where all four functionals prefer that by 8 kJ/mol or more, since exact exchange favours it. Other singlet molecules are restricted and untested. r²SCAN has no exact exchange, and usually puts barriers too low. Spin–orbit coupling is left out, but for the levels of free O, OH and halogen atoms, which are from separate first-order PBE0 runs in our DFT code.", "thermal_terms": "Ideal gases at 1 bar, of rigid rotors with unscaled harmonic vibrations, each in one conformer. The entropy of modes under about 100 cm⁻¹ is damped by Grimme's formula. All the methods share these terms.", "rates": "Transition-state theory from the free reactants over each saddle, with Eckart's tunnelling. That is in series with their meeting, as hard spheres 5 Å across, and with the products' parting, by detailed balance with such a meeting (or for a single product, with its falling apart at kT/h). They're forward rates, in the limit of high pressure, with any complex in a steady state. An error of 10 kJ/mol changes one eightfold at 300 °C. The shared entropies' error can be tenfold too, and isn't in the spread."}, "known_errors": ["Against measurements on small molecules, ωB97M-V missed three of our five marks. Its reaction enthalpies are off by 7 kJ/mol on average (8%) in 27 cases with no transition metal, which passed, and by 20 (24%) in 14 with one, which missed. Its 16 rates of abstraction are off threefold on average, which passed. Its 12 other rates are off twentyfold, and their changes between like cases by 106%, which missed. The worst are its only two of transition metals: Ti(NMe2)4 with NH3 is ten million times too slow, for no known reason, and Fe(CO)4 with H2, which changes spin, 20,000 times too fast. Its 20 activation energies are off by 7 kJ/mol (42%), which missed. In that order CCSD(T), which lacks that Ti case, is off by 6%, 16%, elevenfold, eightfold and 21%. Four more cases have no calculated rate. Nearly all the rates are of silanes and germanes, and none is of Mo, W, Ru, Rh or Ir, nor of an exchange between centres, a silylation, an addition to an oxo or a transfer of O.", "In 47 random cases with a rate, most of them small, a separate search from other random starts gave one over ten times higher in 1 (2%), by 300,000 times, and over ten times lower in 2.", "DFT refines only the potential's lowest saddle for a stage, unless that fails. ", "No site's model was checked against a measurement on a surface. So a small difference between two sites may be chance."], "molecules": {"Hf(CH3O)(MeCp)2(CH3)": {"spin": "singlet", "reacting_bonds": ["Hf–C 2.27 Å, order 1.07"], "charges_e": ["Hf +0.56"], "dipole_D": 1.67, "symmetry_number": 1}, "Si(NH2)4": {"spin": "singlet", "reacting_bonds": ["H–N 1.01 Å, order 0.95"], "dipole_D": 0.01, "symmetry_number": 4}, "Hf(NHSi(NH2)3)(CH3O)(MeCp)2": {"spin": "singlet", "reacting_bonds": ["Hf–N 2.09 Å, order 1.02"], "charges_e": ["Hf +0.60"], "dipole_D": 1.34, "symmetry_number": 1}, "CH4": {"spin": "singlet", "reacting_bonds": ["H–C 1.10 Å, order 1.00"], "dipole_D": 0.0, "symmetry_number": 12}}, "reaction_enthalpy_at_298_K_kJ_mol": {"ωB97M-V": -101.7, "PW6B95-D3(BJ)": -106.0, "PBE0-D3(BJ)": -99.8, "r²SCAN-D4": -103.3, "range": "6.2 kJ/mol, 6% of their mean size", "signs": "agree"}, "of_which_zero_point_kJ_mol": -1.8, "reaction_entropy_at_298_K_J_mol_K": -37.9, "ωB97M-V_reaction_free_energy_at_1_bar_kJ_mol": {"100 °C": -86.6, "200 °C": -81.4, "300 °C": -75.8, "400 °C": -70.0}, "paths": [{"whole_spin": "singlet", "tries": 224, "path": "The lowest found. A lower one may exist.", "stages": [{"saddle_between": "the reactants' complex and the products' complex, by descents on the potential, whose saddle is like this one", "imaginary_mode_cm-1": "1324i", "enthalpy_over_the_free_reactants_at_298_K_kJ_mol": {"ωB97M-V": 74.5, "PW6B95-D3(BJ)": 67.4, "PBE0-D3(BJ)": 69.5, "r²SCAN-D4": 67.0, "range": "7.5 kJ/mol, 11% of their mean size", "signs": "agree"}, "of_which_zero_point_kJ_mol": -4.1, "entropy_at_298_K_J_mol_K": -200.6, "parting": ["Hf–C 2.69 Å, order 0.59", "H–N 1.25 Å, order 0.36"], "forming": ["Hf–N 2.28 Å, order 0.63", "H–C 1.44 Å, order 0.45"], "other_bonds_between_the_two": ["Hf–H 2.17 Å, order 0.22"], "charge_on_the_first_reactants_atoms_e": 0.04, "structure_Å": "Hf 0.00 0.00 0.00; C 0.96 -0.45 2.47; H 1.13 0.64 2.53; H 1.93 -0.92 2.72; H 0.26 -0.70 3.29; C 1.18 0.66 -3.38; H 1.93 1.16 -4.02; H 0.19 1.06 -3.63; H 1.18 -0.41 -3.63; C 1.51 0.87 -1.94; C 1.10 1.97 -1.14; H 0.47 2.79 -1.49; C 1.68 1.83 0.15; H 1.57 2.53 0.98; C 2.44 0.64 0.15; H 3.01 0.23 0.99; C 2.30 0.03 -1.12; H 2.75 -0.92 -1.41; C -2.57 1.63 -1.79; H -2.21 2.65 -1.98; H -3.66 1.63 -1.93; H -2.12 0.96 -2.53; C -2.21 1.20 -0.39; C -2.53 -0.03 0.24; H -3.08 -0.85 -0.22; C -2.00 -0.02 1.55; H -2.08 -0.83 2.28; C -1.37 1.23 1.75; H -0.88 1.56 2.67; C -1.50 1.97 0.56; H -1.13 2.98 0.40; C -1.54 -1.75 -2.17; H -2.52 -1.27 -2.33; H -1.68 -2.58 -1.45; H -1.24 -2.21 -3.13; O -0.57 -0.84 -1.75; N 1.04 -4.99 0.34; H 1.26 -5.35 1.25; H 0.31 -5.50 -0.11; Si 1.34 -3.34 -0.05; N 0.21 -2.20 0.58; H -0.71 -2.60 0.72; H 0.56 -1.45 1.52; N 2.85 -2.85 0.62; H 2.89 -2.54 1.58; H 3.69 -3.33 0.37; N 1.28 -3.30 -1.76; H 0.99 -2.45 -2.23; H 1.76 -3.96 -2.35"}]}], "rates": {"°C": [100, 200, 300, 400], "log10_rate_constant_cm3_per_molecule_and_s": {"ωB97M-V": [-26.8, -24.7, -23.2, -22.2], "PW6B95-D3(BJ)": [-25.8, -23.9, -22.6, -21.6], "PBE0-D3(BJ)": [-26.1, -24.1, -22.8, -21.8], "r²SCAN-D4": [-25.7, -23.9, -22.6, -21.6], "range": [1.1, 0.8, 0.6, 0.6]}, "ωB97M-V_log10_chance_per_collision": [-17.2, -15.1, -13.7, -12.7], "ωB97M-V_limited_at_300_°C_by": "a saddle", "ωB97M-V_tunnelling_factor_at_the_highest_saddle": [3.8, 2.1, 1.7, 1.4]}, "run_times": ["search over shapes, conformers and spins, with the learned potential OrbMol-v2, 2 runs (36 to 44 atoms): 297 to 508 s each on 16 vCPUs (AMD EPYC).", "ωB97X-D3(BJ) relaxations and vibrations, and single points in four functionals, in PySCF (36 atoms): 8,254 s on 16 vCPUs (AMD EPYC).", "search over shapes, conformers and spins, with the learned potential OrbMol-v2, 2 runs (5 to 13 atoms): 9 to 44 s each on 4 vCPUs (AMD EPYC, Intel Xeon).", "ωB97X-D3(BJ) relaxations and vibrations, and single points in four functionals, in PySCF (13 atoms): 249 s on 8 vCPUs (AMD EPYC).", "ωB97X-D3(BJ) relaxations and vibrations, and single points in four functionals, in PySCF (44 atoms): 14,353 s on 32 vCPUs (Intel Xeon).", "ωB97X-D3(BJ) relaxations and vibrations, and single points in four functionals, in PySCF (5 atoms): 15 s on 4 vCPUs (AMD EPYC).", "search for a reaction's path, with the learned potential OrbMol-v2 (49 atoms): 4,846 s on 16 vCPUs (AMD EPYC).", "ωB97X-D3(BJ) saddle search and vibrations, and single points in four functionals, in PySCF (49 atoms): 19,339 s on 32 vCPUs (AMD EPYC).", "search for a reaction's path, with the learned potential OrbMol-v2 (49 atoms): 3,189 s on 32 vCPUs (AMD EPYC)."]}